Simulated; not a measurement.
{"series": "Pairs of an interstitial C with a defect on a site of Si in 4H-SiC, at the charge 0", "what_changes": "the partner", "about": "These values are gathered from the members' own records, and the series may have further members that aren't given here. A pair of members is compared in the methods that have both. The methods disagree on it if two put it in opposite orders, each by more than any stated margin, and it's otherwise too close to tell if one is within that margin. Signs are counted likewise. A percentage is null where the mean size is within the margin. Agreement between methods doesn't show that they're right.", "quantities": [{"quantity": "the relaxation volume, in Å³", "methods_and_checks": ["Plane-wave PAW DFT, from supercells' stresses, with each method on its own lattice. Against measurements, and as a share of their mean size, HSE06 missed the volumes of 12 dopants in Si, Ge, GaAs and diamond by 20% on average, the pressure shifts of 16 levels in Si, Ge, GaAs and InP by 19%, and the traceless dipoles of 6 defects in Si and diamond by 26%, with every clear sign right. Most of those levels' shifts are largely the band's own. No other host was checked, and so no oxide or nitride."], "members": [{"member": "Al on a site of Si", "HSE06": 13.9, "DD-r²SCAN": 14.0, "r²SCAN": 14.1}, {"member": "As on a site of Si", "HSE06": 13.7, "DD-r²SCAN": 13.8, "r²SCAN": 14.1}, {"member": "B on a site of Si", "HSE06": 2.7, "DD-r²SCAN": 2.9, "r²SCAN": 2.9}, {"member": "C on a site of Si", "HSE06": 1.1, "DD-r²SCAN": 1.4, "r²SCAN": 1.5}, {"member": "Ga on a site of Si", "HSE06": 14.8, "DD-r²SCAN": 14.8, "r²SCAN": 15.0}, {"member": "Mg on a site of Si", "HSE06": 17.3, "DD-r²SCAN": 17.4, "r²SCAN": 17.5}, {"member": "P on a site of Si", "HSE06": 9.6, "DD-r²SCAN": 9.7, "r²SCAN": 9.9}, {"member": "Sc on a site of Si", "HSE06": 19.4, "DD-r²SCAN": 19.6, "r²SCAN": 19.7}, {"member": "Ti on a site of Si", "HSE06": 15.1, "DD-r²SCAN": 15.4, "r²SCAN": 15.5}, {"member": "vanadium on a site of Si", "HSE06": 13.6, "DD-r²SCAN": 13.8, "r²SCAN": 14.0}], "agreement": {"margin": 0.7, "all methods": {"on_each_member's_sign": {"agree": 10, "disagree": 0}, "on_each_pair's_order": {"agree": 41, "disagree": 0, "too_close_to_tell": 4}}, "DD-r²SCAN against HSE06": {"on_each_member's_sign": {"agree": 10, "disagree": 0}, "on_each_pair's_order": {"agree": 41, "disagree": 0, "too_close_to_tell": 4}, "mean_difference": 0.16, "mean_absolute_difference_as_percent_of_the_mean_size": 1.3, "mean_absolute_difference_in_changes_between_members_as_percent_of_their_mean_size": 1.7}, "r²SCAN against HSE06": {"on_each_member's_sign": {"agree": 10, "disagree": 0}, "on_each_pair's_order": {"agree": 41, "disagree": 0, "too_close_to_tell": 4}, "mean_difference": 0.3, "mean_absolute_difference_as_percent_of_the_mean_size": 2.5, "mean_absolute_difference_in_changes_between_members_as_percent_of_their_mean_size": 1.6}}}]}